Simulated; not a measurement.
{"formula": "KIn5Te8", "space_group": "C2/m", "property": "Bader charges", "method": {"name": "r²SCAN+rVV10, with Bader's analysis of the density", "program": "our DFT code", "known_error": "In our tests on over 100 crystals, our DFT code's and VASP's mean charges of an element differed by 0.01 e in the median, and by about 0.3 e at most, in perchlorates, where our DFT code's match a calculation with all the electrons."}, "notes": ["Sites are numbered by element in the order of the structure's list, and are given only where an element's atoms differ by 0.05 e or more.", "A Bader charge is not an oxidation state: in a salt it's usually smaller, and in an alloy it also counts how the atoms share the space.", "Our own script averages the atoms' charges, and gives any maximum of the density on a bond between two like atoms of a non-metal or metalloid to those atoms.", "The values leave out spin–orbit coupling.", "The remaining notes are on the crystal's structure and ground state.", "Without spin–orbit coupling, a narrow gap in r²SCAN+rVV10 of a compound of Sb, Te, Hg or Tl can be too wide as well as too narrow."], "structure": {"cell": {"a": 21.483, "b": 4.266, "c": 10.588, "beta": 99.93}, "sites": [["K", "2a", 0, 0, 0], ["In", "2d", 0, 0.5, 0.5], ["In", "4i", 0.1304, 0, 0.3747], ["In", "4i", 0.2293, 0, 0.8441], ["Te", "4i", 0.0891, 0, 0.6114], ["Te", "4i", 0.2543, 0, 0.3418], ["Te", "4i", 0.3402, 0, 0.0396], ["Te", "4i", 0.4442, 0, 0.7443]], "relaxed_in": "r²SCAN+rVV10", "starting_structure": "a guess, made by putting other elements into another crystal's structure, and relaxing or resizing it with learned potentials"}, "values": {"mean_charges_e": {"K": 0.83, "In": 0.88, "Te": -0.65}, "charges_of_unlike_sites_e": {"In1": 0.93, "In2": 0.83, "In3": 0.91, "Te1": -0.61, "Te2": -0.54, "Te3": -0.68, "Te4": -0.77}, "mean_basin_volumes_Å3": {"K": 24.4, "In": 21.5, "Te": 43.3}}, "ground_state": {"method": "r²SCAN+rVV10", "program": "our DFT code", "energy_above_hull_meV_per_atom": 35, "magnetic_order": "none"}, "run_times": {"this_property": ["Our DFT code, r²SCAN+rVV10 single point with Bader charges (14 atoms, 96 k-points): 24 s on 16 vCPUs (Intel Xeon)."]}}